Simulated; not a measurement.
{"material": "Fm-3m HoS(100) on P4₁2₁2 TeO₂(100)", "family": "metals on semiconductors and insulators", "design": {"substrate": "TeO2", "film": "HoS", "fit": 1}, "method": "One abrupt interface between two stoichiometric slabs in vacuum, at 0 K, with the film strained to the substrate. Indices are on the axes of each space group's standard setting. Each crystal was relaxed beforehand in r²SCAN+rVV10 in VASP. The learned potential PET-MAD ranked its faces and endings, and with D3 chose the arrangement, and but for magnetic metals and some other magnets set the film's thinning and inner displacements and each slab's far face, which DFT holds as they are. r²SCAN+rVV10 in our DFT code (PAW, 480 eV, dipole correction) relaxed up to 6 Å on each side of the interface, and the same atoms of each slab alone, for up to three pairs of endings. The values are those of the pair with the highest work of separation less the cost of its two cuts, which is the potential's less what the bare slabs gain in DFT. Band edges are those of the unstrained bulk crystals in HSE06, plus any spin–orbit shift from r²SCAN in VASP, lined up by the atoms' potentials in each slab's middle, and followed to the interface along any field there.", "check_against_measurements": {"summary": "The barriers were compared with published measurements on 249 pairs, whatever face was measured and with a pair's two barriers related by its measured gap, and were 0.45 eV off for electrons and 0.53 for holes (root mean square), with the largest misses on wide gaps. Their differences between two substrates under one metal beat predicting none, though for electrons only narrowly without the gaps of over 5 eV, but those between two metals on one substrate didn't: they were 0.44 eV off against 0.38, though 70% of those measured at 0.2 eV or more had the right sign. The works were compared with those of 62 pairs, mostly from liquid drops on ceramics or glass and then raised by 28% (the median by which the solid metals' calculated surface energies exceed their liquids' measured surface tensions), and were 0.76 J/m² too high on average, most of all on nitrides, SiC and diamond, and their differences were worse than predicting none (1.04 against 0.54 J/m²). The dipole is unchecked. Where two metals' barriers were calculated to differ by 0.65 eV or more, the measured difference was typically a third of that, so a ranking of metals is the calculation's, and may not hold in real contacts. The 25 electron barriers that were calculated at 0.6 eV or less, with 1.5 eV or more for holes, were 0.5 eV too low on average. About a fifth of the library was added after this comparison: most of its magnets, ordered alloys and semimetals, every crystal of over 24 atoms, and those with Pr, Nd or a noble gas. Eleven electron barriers with those metals, seven of them Cr's, were then 0.77 eV off, or 0.43 without Cr on BN, which was 2.2 eV too low. Three more were stopped unfinished.", "properties": {"electron barrier": {"bar": "missed, with an error in a change of substrate of 0.63 eV, against a bar of 0.40 and 1.31 for predicting no change", "least_change_taken_as_resolved": "0.65 eV"}, "hole barrier": {"bar": "missed, with an error in a change of substrate of 0.80 eV, against a bar of 0.40 and 1.71 for predicting no change", "least_change_taken_as_resolved": "0.8 eV"}}, "failed": {"a barrier's change between two metals on one substrate": "an error of 0.44 eV, against a bar of 0.40 and 0.38 for predicting no change", "work of separation": "an error in a change of 1.04 J/m², against a bar of 0.45 and 0.54 for predicting no change"}}, "warnings": ["The 4f electrons of Ho are held in the core, as for a trivalent atom, by pslibrary's PAW files with an added f projector that was set by agreement with VASP.", "Nothing tests how far the two crystals would react in time, or whether this interface could be grown. Other faces, endings or oxygen contents can give very different values."], "caution": "Some of these results are doubtful; see the notes after them.", "substrate": {"formula": "TeO2", "space_group": "P4_12_12", "lattice_lengths_A": [4.776, 4.776, 7.6], "face": "(100)", "cells_in_the_ending": 1, "outer_planes_before_relaxing": "Te, O at 0.5 Å, O₂ at 1.1 Å, O at 1.6 Å (the cut goes through a plane of Te₂, and leaves it partly filled, with Te)", "on_the_relaxed_bare_face": "each element's outermost atom lies at a depth of 0.0 Å for Te and 0.2 Å for O", "hse06_gap_eV": 4.13, "r2scan_rvv10_gap_without_spin_orbit_coupling_eV": 3.46, "spin_orbit_coupling_included": true, "bare_ionisation_energy_eV": 6.53, "bare_electron_affinity_eV": 2.41}, "film": {"formula": "HoS", "space_group": "Fm-3m", "lattice_lengths_A": [5.457, 5.457, 5.457], "face": "(100)", "cells_in_the_ending": 1, "outer_planes_before_relaxing": "HoS, HoS at 2.7 Å", "on_the_relaxed_bare_face": "each element's outermost atom lies at a depth of 0.0 Å for S and 0.3 Å for Ho", "note": "The lattice lengths are the unstrained crystal's, and the bare levels the strained film's.", "bare_work_function_eV": 2.4}, "fit": "7 cells of HoS(100) on 3 of TeO₂(100), with [01-3] along [011], in 108.9 Å² and 214 atoms; the film is strained by +4.8% and −0.3% in the plane and −0.4% along its normal", "values": {"electron_barrier_eV": 0.84, "hole_barrier_eV": 3.29, "work_of_separation_J_per_m2": 3.11, "shortest_distance_across_A": 2.07, "interface_dipole_eV": -0.85}, "standard_errors": {}, "definitions": {"electron_barrier_eV": "The substrate's conduction edge less the Fermi level.", "hole_barrier_eV": "The Fermi level less the substrate's valence edge.", "work_of_separation_J_per_m2": "The energy to part the interface into two relaxed slabs, with the film still strained.", "shortest_distance_across_A": "The shortest distance between an atom of the substrate and one of the film.", "interface_dipole_eV": "How far joining raises the film's levels against the substrate's, from where a common vacuum level puts them."}, "search": ["the learned potential PET-MAD, with D3's dispersion, relaxed 32 placings, and has a work of separation of 2.50 J/m² for this one", "TeO₂ ends, before relaxing and in one cell of its face, in Te, O at 0.5 Å, O₂ at 1.1 Å, O at 1.6 Å (the cut goes through a plane of Te₂, and leaves it partly filled, with Te)", "HoS ends, before relaxing and in one cell of its face, in HoS, HoS at 2.7 Å", "the potential has no spin, and was given Y in place of Ho"], "other_endings": [], "bonding": "shortest distance across 2.07 Å (Ho–O, the film's atom first); contacts within 1.17 times their covalent radii and 0.7 Å of both atoms' shortest: Ho–O 12.9 per nm² at 2.07–2.29 Å", "structure": {"cell_A": [[4.776, 7.6, 0.0], [-9.552, 7.6, 0.0], [0.0, 0.0, 46.08]], "symbols": "Te O O O O Te Te O O O O Te Te O O O O Te Te O O O O Te Te O O O O Te Te O O O O Te Te O O O O Te Te O O O O Te Te O O O O Te Te O O O O Te Te O O O O Te Te O O O O Te Te O O O O Te Te O O O O Te Te O O O O Te Te O O O O Te Te O O O O Te Te O O O O Te Te O O O O Te Te O O O O Te Te O O O O Te Te O O O O Te Te O O O O Te Te O O O O Te Ho S Ho S Ho S Ho S Ho S Ho S Ho S Ho S Ho S Ho S Ho S Ho S Ho S Ho S Ho S Ho S Ho S Ho S Ho S Ho S Ho S Ho S Ho S Ho S Ho S Ho S Ho S Ho S Ho S Ho S Ho S Ho S Ho S Ho S Ho S", "substrate_atoms": 144, "positions_from_the_learned_potential_A": [[-0.1, 7.51, 6.74], [-6.37, 6.4, 6.91], [-3.12, 11.74, 7.71], [-0.72, 9.11, 7.48], [-8.67, 6.99, 8.3], [-2.53, 13.15, 8.69], [-2.3, 9.63, 8.95], [-1.15, 11.01, 9.53], [-4.05, 12.85, 10.13], [-1.66, 8.18, 10.04], [-3.53, 10.01, 10.59], [-4.66, 11.42, 11.2], [-0.13, 7.61, 11.36], [-6.03, 6.19, 11.91], [-3.04, 11.89, 12.46], [-0.66, 9.01, 12.54], [-8.4, 7.11, 13.03], [-2.5, 13.3, 13.58], [-2.28, 9.5, 13.8], [-1.16, 10.91, 14.35], [-4.12, 12.81, 14.85], [-1.73, 8.09, 14.92], [-3.54, 9.99, 15.42], [-4.67, 11.4, 15.97], [-0.11, 7.6, 16.19], [-6.01, 6.19, 16.74], [-3.04, 11.89, 17.23], [-0.66, 9.01, 17.31], [-8.4, 7.11, 17.81], [-2.5, 13.3, 18.36], [-2.28, 9.5, 18.58], [-1.16, 10.91, 19.12], [-4.12, 12.81, 19.62], [-1.73, 8.09, 19.7], [-3.58, 9.95, 20.24], [-4.67, 11.4, 20.75], [-0.12, 7.84, 20.96], [-5.98, 6.22, 21.4], [-3.0, 11.82, 22.0], [-0.93, 9.21, 21.93], [-8.35, 7.13, 22.73], [-7.1, 5.71, 23.0], [-2.11, 9.33, 23.82], [-0.74, 10.66, 24.05], [-3.83, 14.09, 26.16], [-1.33, 7.58, 24.04], [-2.12, 9.11, 25.86], [-4.28, 12.02, 25.23], [-4.88, 7.51, 6.74], [3.18, 6.4, 6.91], [1.65, 4.14, 7.71], [-5.49, 9.11, 7.48], [0.88, 6.99, 8.3], [2.24, 5.55, 8.69], [-7.08, 9.63, 8.95], [-5.93, 11.01, 9.53], [0.72, 5.25, 10.13], [-6.43, 8.18, 10.04], [1.24, 2.41, 10.59], [0.12, 3.82, 11.2], [-4.91, 7.61, 11.36], [3.52, 6.19, 11.91], [1.73, 4.29, 12.46], [-5.43, 9.01, 12.54], [1.16, 7.11, 13.03], [2.28, 5.7, 13.58], [-7.05, 9.5, 13.8], [-5.93, 10.91, 14.35], [0.66, 5.21, 14.85], [-6.51, 8.09, 14.92], [1.23, 2.39, 15.42], [0.11, 3.8, 15.97], [-4.88, 7.6, 16.19], [3.54, 6.19, 16.74], [1.73, 4.29, 17.23], [-5.43, 9.01, 17.31], [1.16, 7.11, 17.81], [2.28, 5.7, 18.36], [-7.05, 9.5, 18.58], [-5.93, 10.91, 19.12], [0.66, 5.21, 19.62], [-6.51, 8.09, 19.7], [1.28, 2.41, 20.32], [0.1, 3.82, 20.75], [-4.82, 7.7, 20.94], [3.54, 6.23, 21.61], [1.53, 4.55, 22.17], [-5.44, 9.01, 22.13], [1.24, 7.51, 22.65], [2.2, 5.98, 23.16], [-6.45, 9.34, 24.06], [-4.8, 9.93, 24.78], [0.3, 5.85, 24.97], [-6.14, 7.54, 24.65], [-7.36, 9.57, 25.89], [0.89, 3.94, 25.21], [4.68, 7.51, 6.74], [-1.59, 6.4, 6.91], [-3.12, 4.14, 7.71], [-0.72, 1.51, 7.48], [-3.89, 6.99, 8.3], [-2.53, 5.55, 8.69], [-2.3, 2.03, 8.95], [-1.15, 3.41, 9.53], [-4.05, 5.25, 10.13], [3.12, 8.18, 10.04], [1.24, 10.01, 10.59], [-4.66, 3.82, 11.2], [4.64, 7.61, 11.36], [-1.26, 6.19, 11.91], [-3.04, 4.29, 12.46], [-0.66, 1.41, 12.54], [-3.62, 7.11, 13.03], [-2.5, 5.7, 13.58], [-2.28, 1.9, 13.8], [-1.16, 3.31, 14.35], [-4.12, 5.21, 14.85], [3.04, 8.09, 14.92], [1.23, 9.99, 15.42], [-4.67, 3.8, 15.97], [4.67, 7.6, 16.19], [-1.23, 6.19, 16.74], [-3.04, 4.29, 17.23], [-0.66, 1.41, 17.31], [-3.62, 7.11, 17.81], [-2.5, 5.7, 18.36], [-2.28, 1.9, 18.58], [-1.16, 3.31, 19.12], [-4.12, 5.21, 19.62], [3.04, 8.09, 19.7], [1.14, 9.89, 20.22], [-4.66, 3.81, 20.79], [-0.12, 0.11, 21.11], [-1.13, 6.22, 21.47], [-2.96, 4.24, 21.94], [-0.75, 1.36, 22.35], [-3.59, 7.08, 22.58], [-2.31, 5.75, 22.99], [-2.12, 2.09, 23.82], [-0.9, 3.46, 24.09], [-2.99, 5.68, 26.15], [3.15, 8.56, 25.26], [-3.23, 2.93, 25.57], [-4.43, 4.48, 25.12], [-4.94, 13.56, 39.06], [0.51, 1.08, 39.34], [0.52, 1.08, 36.49], [-4.94, 13.56, 36.44], [-4.94, 13.56, 33.72], [0.51, 1.07, 33.72], [0.49, 1.06, 31.02], [-4.96, 13.56, 30.89], [-4.99, 13.48, 27.78], [0.31, 1.05, 28.35], [2.56, 9.22, 39.06], [-1.53, 4.33, 39.34], [-1.53, 4.33, 36.49], [2.56, 9.22, 36.44], [2.56, 9.22, 33.72], [-1.53, 4.33, 33.72], [-1.51, 4.32, 30.99], [2.55, 9.2, 30.95], [2.47, 9.26, 27.19], [-1.46, 4.2, 28.3], [1.2, 3.79, 39.06], [1.88, 6.51, 39.34], [1.88, 6.51, 36.49], [1.2, 3.79, 36.44], [1.2, 3.79, 33.72], [1.88, 6.5, 33.72], [1.85, 6.53, 30.89], [1.21, 3.79, 30.92], [1.25, 3.62, 28.13], [1.84, 6.49, 28.08], [-4.26, 4.88, 39.06], [-3.58, 7.59, 39.34], [-3.58, 7.59, 36.49], [-4.26, 4.88, 36.44], [-4.26, 4.87, 33.72], [-3.58, 7.59, 33.72], [-3.59, 7.62, 30.94], [-4.24, 4.9, 30.91], [-4.05, 5.03, 27.99], [-3.84, 7.7, 28.29], [-0.85, 7.05, 39.06], [-0.17, 9.76, 39.34], [-0.17, 9.76, 36.49], [-0.85, 7.05, 36.44], [-0.85, 7.05, 33.72], [-0.17, 9.76, 33.72], [-0.15, 9.74, 30.91], [-0.86, 7.05, 30.93], [-1.25, 6.91, 26.12], [-0.06, 9.9, 28.24], [-6.31, 8.13, 39.06], [-5.63, 10.85, 39.34], [-5.63, 10.85, 36.49], [-6.31, 8.14, 36.44], [-6.31, 8.13, 33.72], [-5.63, 10.85, 33.72], [-5.61, 10.82, 31.01], [-6.34, 8.12, 30.97], [-6.99, 7.59, 26.7], [-5.62, 10.82, 28.35], [-2.9, 10.3, 39.06], [-2.22, 13.02, 39.34], [-2.21, 13.02, 36.49], [-2.9, 10.31, 36.44], [-2.9, 10.3, 33.72], [-2.22, 13.02, 33.72], [-2.21, 13.03, 30.99], [-2.88, 10.3, 30.88], [-2.91, 10.19, 27.49], [-2.15, 12.82, 28.31]], "relaxed_positions_A": [[-0.1, 7.51, 6.74], [-6.37, 6.4, 6.91], [-3.12, 11.74, 7.71], [-0.72, 9.11, 7.48], [-8.67, 6.99, 8.3], [-2.53, 13.15, 8.69], [-2.3, 9.63, 8.95], [-1.15, 11.01, 9.53], [-4.05, 12.85, 10.13], [-1.66, 8.18, 10.04], [-3.53, 10.01, 10.59], [-4.66, 11.42, 11.2], [-0.13, 7.61, 11.36], [-6.03, 6.19, 11.91], [-3.04, 11.89, 12.46], [-0.66, 9.01, 12.54], [-8.4, 7.11, 13.03], [-2.5, 13.3, 13.58], [-2.28, 9.5, 13.8], [-1.16, 10.91, 14.35], [-4.12, 12.81, 14.85], [-1.73, 8.09, 14.92], [-3.54, 9.99, 15.42], [-4.67, 11.4, 15.97], [-0.11, 7.6, 16.19], [-6.01, 6.19, 16.74], [-3.04, 11.89, 17.23], [-0.66, 9.01, 17.31], [-8.4, 7.11, 17.81], [-2.5, 13.3, 18.36], [-2.28, 9.5, 18.58], [-1.16, 10.91, 19.12], [-4.12, 12.81, 19.62], [-1.73, 8.09, 19.7], [-3.58, 9.96, 20.22], [-4.67, 11.39, 20.76], [-0.13, 7.73, 20.98], [-6.12, 6.19, 21.44], [-3.07, 11.86, 22.05], [-0.91, 9.05, 22.04], [-8.46, 7.08, 22.66], [-7.22, 5.73, 23.05], [-2.22, 9.33, 23.74], [-0.89, 10.64, 23.95], [-3.77, 14.18, 26.26], [-1.63, 7.55, 24.14], [-2.41, 9.28, 25.79], [-4.37, 12.32, 25.3], [-4.88, 7.51, 6.74], [3.18, 6.4, 6.91], [1.65, 4.14, 7.71], [-5.49, 9.11, 7.48], [0.88, 6.99, 8.3], [2.24, 5.55, 8.69], [-7.08, 9.63, 8.95], [-5.93, 11.01, 9.53], [0.72, 5.25, 10.13], [-6.43, 8.18, 10.04], [1.24, 2.41, 10.59], [0.12, 3.82, 11.2], [-4.91, 7.61, 11.36], [3.52, 6.19, 11.91], [1.73, 4.29, 12.46], [-5.43, 9.01, 12.54], [1.16, 7.11, 13.03], [2.28, 5.7, 13.58], [-7.05, 9.5, 13.8], [-5.93, 10.91, 14.35], [0.66, 5.21, 14.85], [-6.51, 8.09, 14.92], [1.23, 2.39, 15.42], [0.11, 3.8, 15.97], [-4.88, 7.6, 16.19], [3.54, 6.19, 16.74], [1.73, 4.29, 17.23], [-5.43, 9.01, 17.31], [1.16, 7.11, 17.81], [2.28, 5.7, 18.36], [-7.05, 9.5, 18.58], [-5.93, 10.91, 19.12], [0.66, 5.21, 19.62], [-6.51, 8.09, 19.7], [1.26, 2.39, 20.25], [0.14, 3.81, 20.77], [-4.95, 7.67, 21.03], [3.53, 6.2, 21.46], [1.7, 4.4, 22.11], [-5.61, 8.97, 22.18], [1.2, 7.34, 22.59], [2.3, 5.89, 23.1], [-6.61, 9.52, 24.07], [-4.98, 10.32, 24.48], [0.43, 7.11, 26.07], [-6.22, 7.79, 24.71], [-7.33, 9.83, 26.01], [0.24, 5.13, 25.2], [4.68, 7.51, 6.74], [-1.59, 6.4, 6.91], [-3.12, 4.14, 7.71], [-0.72, 1.51, 7.48], [-3.89, 6.99, 8.3], [-2.53, 5.55, 8.69], [-2.3, 2.03, 8.95], [-1.15, 3.41, 9.53], [-4.05, 5.25, 10.13], [3.12, 8.18, 10.04], [1.24, 10.01, 10.59], [-4.66, 3.82, 11.2], [4.64, 7.61, 11.36], [-1.26, 6.19, 11.91], [-3.04, 4.29, 12.46], [-0.66, 1.41, 12.54], [-3.62, 7.11, 13.03], [-2.5, 5.7, 13.58], [-2.28, 1.9, 13.8], [-1.16, 3.31, 14.35], [-4.12, 5.21, 14.85], [3.04, 8.09, 14.92], [1.23, 9.99, 15.42], [-4.67, 3.8, 15.97], [4.67, 7.6, 16.19], [-1.23, 6.19, 16.74], [-3.04, 4.29, 17.23], [-0.66, 1.41, 17.31], [-3.62, 7.11, 17.81], [-2.5, 5.7, 18.36], [-2.28, 1.9, 18.58], [-1.16, 3.31, 19.12], [-4.12, 5.21, 19.62], [3.04, 8.09, 19.7], [1.16, 9.91, 20.21], [-4.64, 3.8, 20.77], [-0.1, 0.03, 20.99], [-1.2, 6.21, 21.54], [-2.98, 4.27, 21.87], [-0.71, 1.37, 22.16], [-3.78, 6.97, 22.62], [-2.42, 5.73, 23.01], [-1.94, 2.08, 23.66], [-0.55, 3.22, 24.09], [-3.21, 5.58, 26.18], [3.09, 8.28, 24.89], [-3.23, 2.78, 25.42], [-4.47, 4.28, 25.14], [-4.73, 13.51, 39.04], [0.72, 1.03, 39.33], [0.72, 1.03, 36.48], [-4.73, 13.51, 36.42], [-4.74, 13.51, 33.71], [0.72, 1.02, 33.71], [0.72, 1.03, 30.99], [-4.72, 13.51, 30.95], [-4.7, 13.52, 28.07], [0.56, 1.05, 28.38], [2.77, 9.17, 39.04], [-1.32, 4.28, 39.33], [-1.32, 4.28, 36.48], [2.77, 9.17, 36.42], [2.77, 9.17, 33.71], [-1.32, 4.28, 33.71], [-1.3, 4.27, 30.9], [2.75, 9.15, 30.99], [1.85, 8.49, 26.66], [-1.27, 4.23, 28.31], [1.41, 3.74, 39.04], [2.09, 6.45, 39.33], [2.09, 6.45, 36.48], [1.41, 3.74, 36.42], [1.4, 3.74, 33.71], [2.09, 6.45, 33.71], [2.08, 6.46, 30.93], [1.42, 3.73, 30.94], [1.48, 3.52, 27.57], [2.23, 6.23, 28.28], [-4.05, 4.83, 39.04], [-3.37, 7.54, 39.33], [-3.37, 7.54, 36.48], [-4.05, 4.83, 36.42], [-4.05, 4.82, 33.71], [-3.37, 7.54, 33.71], [-3.37, 7.57, 30.96], [-4.03, 4.83, 30.93], [-3.89, 4.87, 28.08], [-3.63, 7.69, 28.32], [-0.64, 7.0, 39.04], [0.04, 9.71, 39.33], [0.04, 9.71, 36.48], [-0.64, 7.0, 36.42], [-0.64, 7.0, 33.71], [0.04, 9.71, 33.71], [0.03, 9.68, 30.93], [-0.65, 7.0, 30.98], [-1.74, 7.18, 26.32], [-0.11, 9.78, 28.25], [-6.1, 8.08, 39.04], [-5.42, 10.8, 39.33], [-5.42, 10.8, 36.48], [-6.1, 8.08, 36.42], [-6.1, 8.08, 33.71], [-5.42, 10.8, 33.71], [-5.42, 10.76, 31.0], [-6.11, 8.08, 31.0], [-6.9, 7.77, 26.76], [-5.4, 10.82, 28.38], [-2.69, 10.25, 39.04], [-2.01, 12.97, 39.33], [-2.0, 12.97, 36.48], [-2.69, 10.26, 36.42], [-2.69, 10.25, 33.71], [-2.01, 12.97, 33.71], [-1.98, 12.99, 31.0], [-2.68, 10.27, 30.94], [-2.8, 10.31, 27.57], [-1.94, 12.91, 28.33]], "largest_force_eV_per_A": 0.061}, "notes_on_the_results": {"known_limit": "Against measurements of liquid metals on crystals with a gap, this method's works of separation did worse than predicting no change. They are those of ideal, clean faces, and can be many times the measured ones, above all on diamond, SiC and nitrides. Where our DFT code holds a lanthanide's 4f shell in the core, it uses pslibrary's PAW files with an added f projector. That projector was set by agreement with VASP, so a repeat in VASP isn't wholly independent. ", "warnings": ["TeO₂'s bare levels, and so the dipole, are those of its partly filled plane, and may be far from a real surface's. So may the line-up, where the crystals hardly bond.", "The joined cell has rearranged, moving an atom of O in TeO₂ by 2.5 Å and an atom of Ho in HoS by 2.2 Å, and another search could end elsewhere.", "The crystals have begun to react or mix, and the values include that. These atoms have lost at least half of their shortest bonds to their own crystal, and are bonded to the other: 5 O of TeO₂ (from Te to Ho) and 3 Ho of HoS (from S to O)."]}, "run_times": ["structure search with the learned potential PET-MAD and D3 (214 atoms): 1,022 s on 16 vCPUs (AMD EPYC).", "r²SCAN+rVV10 potentials and edges of a bulk crystal in our DFT code (12 atoms): 5 s on 16 vCPUs (AMD EPYC).", "HSE06 band edges of a bulk crystal in our DFT code (12 atoms): 10 s on 16 vCPUs (AMD EPYC).", "r²SCAN+rVV10 relaxation of a slab in our DFT code, 3 runs (70 to 214 atoms): 98 to 1,861 s each on 16 vCPUs (AMD EPYC, Intel Xeon).", "r²SCAN+rVV10 single point of a slab in our DFT code (214 atoms): 351 s on 60 vCPUs (Intel Xeon).", "r²SCAN+rVV10 single point of a slab in our DFT code, 2 runs (70 to 144 atoms): 86 to 233 s each on 16 vCPUs (AMD EPYC)."]}